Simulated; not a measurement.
{"material": "Fm-3m PbF₂(111) on R-3m RbLaS₂(0001)", "family": "junctions of semiconductors and insulators", "design": {"substrate": "RbLaS2", "film": "PbF2", "fit": 1}, "method": "One abrupt interface between two stoichiometric slabs in vacuum, at 0 K, with the film strained to the substrate. Indices are on the axes of each space group's standard setting. Each crystal was relaxed beforehand in r²SCAN+rVV10 in VASP. The learned potential PET-MAD ranked its faces and endings, and with D3 chose the arrangement, and but for magnetic metals and some other magnets set the film's thinning and inner displacements and each slab's far face, which DFT holds as they are. r²SCAN+rVV10 in our DFT code (PAW, 480 eV, dipole correction) relaxed up to 6 Å on each side of the interface, and the same atoms of each slab alone, for up to three pairs of endings. The values are those of the pair with the highest work of separation less the cost of its two cuts, which is the potential's less what the bare slabs gain in DFT. Band edges are those of the unstrained bulk crystals in HSE06, plus any spin–orbit shift, lined up by the atoms' potentials in each slab's middle, and followed to the interface along any field there. The spin–orbit shifts of PbF₂ are HSE06's own, on that build. They're how far the whole zone's edges move, against the mean potential, when the coupling is turned on. The spin–orbit shifts of RbLaS₂ are from r²SCAN in VASP.", "check_against_measurements": {"summary": "The valence offsets were compared with published measurements on 103 pairs, whatever face was measured, and the conduction offsets on 40, many of them derived from measured gaps. They were 0.91 and 0.93 eV off (root mean square). Half of the valence offsets were within 0.38 eV, but 19 missed by over 1 eV, and the worst by 3.9 eV. Sorted afterwards, those with a face that is said to be made neutral by a partly filled plane, or with a warning of a field, did no better than predicting no change, and those with a gap of over 6 eV were about 1.2 eV off. The work and the dipole are unchecked. About a fifth of the library was added after this comparison: most of its magnets, ordered alloys and semimetals, every crystal of over 24 atoms, and those with Pr, Nd or a noble gas.", "properties": {"valence offset": {"bar": "missed, with a mean error in a change of 0.92 eV, against a bar of 0.35 and 1.76 for predicting no change", "least_change_taken_as_resolved": "0.95 eV"}, "conduction offset": {"bar": "missed, with a mean error in a change of 0.70 eV, against a bar of 0.35 and 1.42 for predicting no change", "least_change_taken_as_resolved": "0.95 eV"}}}, "known_limit": "Our DFT code often warns that a k-mesh, which is shifted off Γ, lacks the crystal's symmetry. For 107 bulk crystals with that warning, the HSE06 gaps were within 0.1 eV of VASP's. Its effect on the slabs is untested.", "warnings": ["Nothing tests how far the two crystals would react in time, or whether this interface could be grown. Other faces, endings or oxygen contents can give very different values."], "caution": "Some of these results are doubtful; see the notes after them.", "substrate": {"formula": "RbLaS2", "space_group": "R-3m", "lattice_lengths_A": [4.295, 4.295, 22.82], "face": "(0001)", "cells_in_the_ending": 2, "outer_planes_before_relaxing": "Rb, S₂ at 2.3 Å", "on_the_relaxed_bare_face": "each element's outermost atom lies at a depth of 0.0 Å for Rb, 1.9 Å for S and 3.4 Å for La", "hse06_gap_eV": 3.43, "r2scan_rvv10_gap_without_spin_orbit_coupling_eV": 2.92, "spin_orbit_coupling_included": true, "bare_ionisation_energy_eV": 2.78, "bare_electron_affinity_eV": -0.65}, "film": {"formula": "PbF2", "space_group": "Fm-3m", "lattice_lengths_A": [5.894, 5.894, 5.894], "face": "(111)", "cells_in_the_ending": 1, "outer_planes_before_relaxing": "F, Pb at 0.9 Å, F at 1.7 Å", "on_the_relaxed_bare_face": "each element's outermost atom lies at a depth of 0.0 Å for F and 0.5 Å for Pb", "note": "The lattice lengths are the unstrained crystal's, and the bare levels the strained film's.", "hse06_gap_eV": 5.32, "r2scan_rvv10_gap_without_spin_orbit_coupling_eV": 4.88, "spin_orbit_coupling_included": true, "bare_ionisation_energy_eV": 7.22, "bare_electron_affinity_eV": 1.9}, "fit": "2 cells of PbF₂(111) on 2 of RbLaS₂(0001), with [10-1] along [11-20], in 32.0 Å² and 60 atoms; the film is strained by +3.1% and +3.1% in the plane and −3.1% along its normal", "values": {"valence_offset_eV": -3.55, "conduction_offset_eV": -1.66, "work_of_separation_J_per_m2": 0.29, "shortest_distance_across_A": 3.03, "interface_dipole_eV": 0.89, "alignment": "staggered (type II), with the lower conduction edge in PbF₂ and the higher valence edge in RbLaS₂"}, "standard_errors": {}, "definitions": {"valence_offset_eV": "The film's valence edge less the substrate's.", "conduction_offset_eV": "The film's conduction edge less the substrate's.", "work_of_separation_J_per_m2": "The energy to part the interface into two relaxed slabs, with the film still strained.", "shortest_distance_across_A": "The shortest distance between an atom of the substrate and one of the film.", "interface_dipole_eV": "How far joining raises the film's levels against the substrate's, from where a common vacuum level puts them."}, "search": ["the learned potential PET-MAD, with D3's dispersion, relaxed 32 placings, and has a work of separation of 0.42 J/m² for this one", "RbLaS₂(0001) is made neutral by a partly filled outer plane, and ends, before relaxing and in 2 cells of its face, in Rb, S₂ at 2.3 Å", "PbF₂ ends, before relaxing and in one cell of its face, in F, Pb at 0.9 Å, F at 1.7 Å"], "other_endings": [], "bonding": "shortest distance across 3.03 Å (F–Rb, the film's atom first); contacts within 1.17 times their covalent radii and 0.7 Å of both atoms' shortest: F–Rb 12.5 per nm² at 3.03–3.19 Å, Pb–Rb 9.4 per nm² at 3.47–3.49 Å", "structure": {"cell_A": [[-2.148, 3.72, 0.0], [-6.443, -3.72, 0.0], [0.0, 0.0, 56.0]], "symbols": "Rb S S La La S S Rb Rb S S La La S S Rb Rb S S La La S S Rb F Pb F F Pb F F Pb F F Pb F F Pb F F Pb F F Pb F F Pb F F Pb F F Pb F F Pb F F Pb F", "substrate_atoms": 24, "positions_from_the_learned_potential_A": [[-4.33, -0.02, 7.24], [-6.42, -1.23, 9.26], [-2.19, -1.26, 9.2], [-2.14, 1.25, 10.7], [-4.32, -2.49, 10.79], [-4.27, 0.02, 12.28], [-0.03, -0.01, 12.27], [-4.3, 2.48, 14.51], [-6.44, -1.24, 14.51], [-4.3, -2.48, 16.79], [-2.15, 1.24, 16.79], [-8.59, 0.0, 18.31], [-4.3, 0.0, 18.31], [-4.3, 2.48, 19.84], [-6.44, -1.24, 19.84], [-2.15, 1.24, 22.12], [-4.3, -2.48, 22.12], [-4.31, -0.01, 24.29], [-6.42, -3.71, 24.3], [-6.46, -1.25, 25.89], [-4.28, 2.49, 25.81], [-2.16, 1.23, 27.3], [-4.27, -2.46, 27.34], [-4.25, 0.03, 29.33], [-2.06, 1.22, 48.76], [-4.19, 2.47, 48.27], [-4.21, -0.02, 47.4], [-4.2, 2.47, 45.88], [-4.2, -0.01, 45.0], [-2.05, 1.23, 44.19], [-4.2, -0.01, 42.45], [-2.05, 1.22, 41.68], [-4.2, 2.46, 40.89], [-2.05, 1.23, 39.16], [-4.2, 2.46, 38.38], [-4.2, -0.02, 37.6], [-4.2, 2.47, 35.86], [-4.19, -0.0, 35.13], [-2.03, 1.23, 34.17], [-4.22, -0.0, 32.65], [-1.92, 1.2, 31.79], [-2.19, -1.24, 31.14], [-6.35, 1.22, 48.76], [-6.34, -1.25, 48.27], [-8.5, -0.02, 47.4], [-6.35, -1.25, 45.88], [-8.49, -0.01, 45.0], [-6.35, 1.23, 44.19], [-8.49, -0.01, 42.45], [-6.35, 1.22, 41.68], [-6.35, -1.25, 40.89], [-6.35, 1.23, 39.16], [-6.35, -1.26, 38.38], [-8.49, -0.02, 37.6], [-6.35, -1.25, 35.86], [-8.52, -0.03, 35.14], [-6.37, 1.23, 34.26], [-8.56, -0.01, 32.63], [-6.39, 1.24, 31.94], [-6.33, -1.24, 31.38]], "relaxed_positions_A": [[-4.33, -0.02, 7.24], [-6.42, -1.23, 9.26], [-2.19, -1.26, 9.2], [-2.14, 1.25, 10.7], [-4.32, -2.49, 10.79], [-4.27, 0.02, 12.28], [-0.03, -0.01, 12.27], [-4.3, 2.48, 14.51], [-6.44, -1.24, 14.51], [-4.3, -2.48, 16.79], [-2.15, 1.24, 16.79], [-8.59, 0.0, 18.31], [-4.3, 0.0, 18.31], [-4.3, 2.48, 19.84], [-6.44, -1.24, 19.84], [-2.15, 1.24, 22.12], [-4.3, -2.48, 22.12], [-4.3, -0.01, 24.41], [-6.42, -3.72, 24.4], [-6.46, -1.26, 25.97], [-4.26, 2.49, 25.92], [-2.14, 1.23, 27.47], [-4.28, -2.48, 27.46], [-4.27, -0.01, 29.36], [-2.08, 1.24, 48.63], [-4.21, 2.49, 48.14], [-4.22, -0.0, 47.27], [-4.22, 2.48, 45.75], [-4.22, 0.0, 44.87], [-2.07, 1.24, 44.06], [-4.22, 0.0, 42.33], [-2.07, 1.24, 41.55], [-4.22, 2.48, 40.77], [-2.07, 1.24, 39.03], [-4.22, 2.48, 38.25], [-4.22, 0.0, 37.47], [-4.22, 2.48, 35.73], [-4.2, 0.01, 34.95], [-2.05, 1.25, 34.05], [-4.24, -0.01, 32.54], [-1.97, 1.28, 31.61], [-2.13, -1.26, 31.13], [-6.37, 1.24, 48.63], [-6.36, -1.23, 48.14], [-8.52, -0.0, 47.27], [-6.36, -1.24, 45.75], [-8.51, 0.0, 44.87], [-6.36, 1.24, 44.06], [-8.51, 0.0, 42.33], [-6.36, 1.24, 41.55], [-6.36, -1.24, 40.77], [-6.36, 1.24, 39.03], [-6.36, -1.24, 38.25], [-8.51, 0.0, 37.47], [-6.36, -1.24, 35.73], [-8.53, -0.01, 34.96], [-6.38, 1.23, 34.15], [-8.55, -0.01, 32.51], [-6.41, 1.23, 31.81], [-6.35, -1.23, 31.36]], "largest_force_eV_per_A": 0.069}, "notes_on_the_results": {"warnings": ["RbLaS₂'s bare levels, and so the dipole, are those of its partly filled plane, and may be far from a real surface's. So may the line-up, where the crystals hardly bond.", "The comparison with measurements had no search of the whole zone, and took every spin–orbit shift from r²SCAN, so it doesn't test how the edges of PbF₂ are found here."]}, "run_times": ["structure search with the learned potential PET-MAD and D3 (60 atoms): 137 s on 16 vCPUs (AMD EPYC).", "r²SCAN+rVV10 potentials and edges of a bulk crystal in our DFT code, 2 runs (3 to 4 atoms): 5 to 6 s each on 16 vCPUs (AMD EPYC).", "HSE06 band edges of a bulk crystal in our DFT code, 2 runs (3 to 4 atoms): 6 to 11 s each on 16 vCPUs (AMD EPYC).", "r²SCAN+rVV10 relaxation of a slab in our DFT code, 3 runs (24 to 60 atoms): 21 to 341 s each on 16 vCPUs (AMD EPYC, Intel Xeon).", "r²SCAN+rVV10 single point of a slab in our DFT code, 3 runs (24 to 60 atoms): 19 to 68 s each on 16 vCPUs (AMD EPYC, Intel Xeon).", "HSE06 band edges of RbLaS₂, at listed points and over the zone, in our DFT code (4 atoms): 11 s on 16 vCPUs (AMD EPYC).", "HSE06 band edges of PbF₂, at listed points and over the zone, in our DFT code (3 atoms): 8 s on 16 vCPUs (AMD EPYC).", "HSE06 band edges of PbF₂ over the zone, without and with spin–orbit coupling, each started from r²SCAN, in our DFT code (3 atoms): 28 s on 16 vCPUs (Intel Xeon)."]}